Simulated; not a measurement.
{"material": "Pnma YCuS₂(100) on I-42d CuPN₂(110)", "family": "junctions of semiconductors and insulators", "design": {"substrate": "CuPN2", "film": "YCuS2", "fit": 1}, "method": "One abrupt interface between two stoichiometric slabs in vacuum, at 0 K, with the film strained to the substrate. Indices are on the axes of each space group's standard setting. Each crystal was relaxed beforehand in r²SCAN+rVV10 in VASP. The learned potential PET-MAD ranked its faces and endings, and with D3 chose the arrangement, and but for magnetic metals and some other magnets set the film's thinning and inner displacements and each slab's far face, which DFT holds as they are. r²SCAN+rVV10 in our DFT code (PAW, 480 eV, dipole correction) relaxed up to 6 Å on each side of the interface, and the same atoms of each slab alone, for up to three pairs of endings. The values are those of the pair with the highest work of separation less the cost of its two cuts, which is the potential's less what the bare slabs gain in DFT. Band edges are those of the unstrained bulk crystals in HSE06, plus any spin–orbit shift from r²SCAN in VASP, lined up by the atoms' potentials in each slab's middle, and followed to the interface along any field there.", "check_against_measurements": {"summary": "The valence offsets were compared with published measurements on 103 pairs, whatever face was measured, and the conduction offsets on 40, many of them derived from measured gaps. They were 0.91 and 0.93 eV off (root mean square). Half of the valence offsets were within 0.38 eV, but 19 missed by over 1 eV, and the worst by 3.9 eV. Sorted afterwards, those with a face that is said to be made neutral by a partly filled plane, or with a warning of a field, did no better than predicting no change, and those with a gap of over 6 eV were about 1.2 eV off. The work and the dipole are unchecked. About a fifth of the library was added after this comparison: most of its magnets, ordered alloys and semimetals, every crystal of over 24 atoms, and those with Pr, Nd or a noble gas.", "properties": {"valence offset": {"bar": "missed, with a mean error in a change of 0.92 eV, against a bar of 0.35 and 1.76 for predicting no change", "least_change_taken_as_resolved": "0.95 eV"}, "conduction offset": {"bar": "missed, with a mean error in a change of 0.70 eV, against a bar of 0.35 and 1.42 for predicting no change", "least_change_taken_as_resolved": "0.95 eV"}}}, "known_limit": "Our DFT code often warns that a k-mesh, which is shifted off Γ, lacks the crystal's symmetry. For 107 bulk crystals with that warning, the HSE06 gaps were within 0.1 eV of VASP's. Its effect on the slabs is untested.", "warnings": ["Nothing tests how far the two crystals would react in time, or whether this interface could be grown. Other faces, endings or oxygen contents can give very different values."], "caution": "Some of these results are doubtful; see the notes after them.", "substrate": {"formula": "CuPN2", "space_group": "I-42d", "lattice_lengths_A": [4.45, 4.45, 7.667], "face": "(110)", "cells_in_the_ending": 1, "outer_planes_before_relaxing": "CuPN, N at 0.5 Å, CuPN at 1.8 Å, N at 2.1 Å", "on_the_relaxed_bare_face": "each element's outermost atom lies at a depth of 0.0 Å for N, 0.2 Å for Cu and 0.9 Å for P", "hse06_gap_eV": 3.29, "r2scan_rvv10_gap_without_spin_orbit_coupling_eV": 2.12, "spin_orbit_coupling_included": true, "bare_ionisation_energy_eV": 6.5, "bare_electron_affinity_eV": 3.21}, "film": {"formula": "YCuS2", "space_group": "Pnma", "lattice_lengths_A": [13.398, 3.93, 6.229], "face": "(100)", "cells_in_the_ending": 1, "outer_planes_before_relaxing": "S, Y at 0.9 Å, CuS at 2.2 Å", "on_the_relaxed_bare_face": "each element's outermost atom lies at a depth of 0.0 Å for S, 1.1 Å for Y and 2.1 Å for Cu", "note": "The lattice lengths are the unstrained crystal's, and the bare levels the strained film's.", "hse06_gap_eV": 2.65, "r2scan_rvv10_gap_without_spin_orbit_coupling_eV": 1.89, "spin_orbit_coupling_included": true, "bare_ionisation_energy_eV": 6.26, "bare_electron_affinity_eV": 3.61}, "fit": "2 cells of YCuS₂(100) on 2 of CuPN₂(110), with [001] along [1-10], in 48.3 Å² and 144 atoms; the film is strained by +1.0% and −2.5% in the plane and +0.5% along its normal", "values": {"valence_offset_eV": 0.53, "conduction_offset_eV": -0.11, "work_of_separation_J_per_m2": 1.47, "shortest_distance_across_A": 2.12, "interface_dipole_eV": 0.29, "alignment": "between types I and II, as the two conduction edges are nearly level"}, "standard_errors": {}, "definitions": {"valence_offset_eV": "The film's valence edge less the substrate's.", "conduction_offset_eV": "The film's conduction edge less the substrate's.", "work_of_separation_J_per_m2": "The energy to part the interface into two relaxed slabs, with the film still strained.", "shortest_distance_across_A": "The shortest distance between an atom of the substrate and one of the film.", "interface_dipole_eV": "How far joining raises the film's levels against the substrate's, from where a common vacuum level puts them."}, "search": ["the learned potential PET-MAD, with D3's dispersion, relaxed 32 placings, and has a work of separation of 1.67 J/m² for this one", "CuPN₂ ends, before relaxing and in one cell of its face, in CuPN, N at 0.5 Å, CuPN at 1.8 Å, N at 2.1 Å", "YCuS₂ ends, before relaxing and in one cell of its face, in S, Y at 0.9 Å, CuS at 2.2 Å"], "other_endings": [], "bonding": "shortest distance across 2.12 Å (S–P, the film's atom first); contacts within 1.17 times their covalent radii and 0.7 Å of both atoms' shortest: S–P 2.1 per nm² at 2.12 Å, S–Cu 4.1 per nm² at 2.23 Å, Y–N 8.3 per nm² at 2.30–2.56 Å, Y–Cu 2.1 per nm² at 2.87 Å", "structure": {"cell_A": [[3.993, 4.864, 0.0], [-5.926, 4.864, 0.0], [0.0, 0.0, 51.84]], "symbols": "N Cu P N N Cu P N N Cu P N N Cu P N N Cu P N N Cu P N N Cu P N N Cu P N N Cu P N N Cu P N N Cu P N N Cu P N N Cu P N N Cu P N N Cu P N N Cu P N N Cu P N N Cu P N N Cu P N N Cu P N N Cu P N N Cu P N N Cu P N N Cu P N S Y Cu S S Cu Y S S Y Cu S S Cu Y S S Y Cu S S Cu Y S S Y Cu S S Cu Y S S Y Cu S S Cu Y S S Y Cu S S Cu Y S", "substrate_atoms": 96, "positions_from_the_learned_potential_A": [[1.18, 3.25, 6.67], [-0.23, 2.08, 6.96], [1.59, 4.46, 7.53], [-1.91, 5.21, 7.44], [-4.38, 5.37, 8.47], [2.03, 2.5, 8.47], [-0.98, 4.86, 8.74], [-2.03, 8.1, 9.01], [-1.56, 5.68, 10.06], [1.51, 4.85, 10.28], [-0.48, 2.44, 10.3], [1.1, 2.83, 10.53], [-2.35, 7.71, 11.62], [-0.97, 4.86, 11.86], [-3.93, 7.3, 11.86], [-4.02, 5.68, 12.12], [1.42, 3.25, 13.16], [-0.48, 2.43, 13.43], [1.51, 4.86, 13.43], [-1.88, 5.27, 13.7], [-4.36, 5.27, 14.74], [-3.93, 7.3, 15.0], [-0.97, 4.86, 15.0], [-2.02, 8.11, 15.27], [-1.54, 5.68, 16.31], [1.51, 4.86, 16.58], [-0.48, 2.43, 16.58], [1.09, 2.83, 16.84], [-2.36, 7.7, 17.88], [-0.97, 4.86, 18.15], [-3.93, 7.3, 18.15], [-4.02, 5.68, 18.42], [1.42, 3.25, 19.46], [-0.48, 2.45, 19.73], [1.52, 4.87, 19.74], [-1.85, 5.27, 19.95], [-4.33, 5.28, 21.03], [2.0, 2.45, 21.31], [-0.95, 4.88, 21.3], [-2.04, 8.12, 21.51], [-1.55, 5.68, 22.58], [1.25, 4.94, 23.39], [-0.45, 2.45, 22.85], [1.1, 2.98, 23.12], [-2.37, 7.69, 24.14], [-1.84, 9.58, 24.25], [-3.93, 7.21, 24.41], [-4.26, 5.69, 24.71], [-3.78, 3.25, 6.67], [-1.2, 6.94, 6.96], [-3.37, 4.46, 7.53], [3.05, 5.21, 7.44], [0.58, 5.37, 8.47], [-2.93, 2.5, 8.47], [3.98, 4.86, 8.74], [-1.06, 3.24, 9.01], [-0.59, 0.81, 10.06], [-3.45, 4.85, 10.28], [-1.45, 7.3, 10.3], [0.13, 7.69, 10.53], [-1.39, 2.84, 11.62], [-1.93, 9.73, 11.86], [-2.96, 2.43, 11.86], [0.94, 5.68, 12.12], [-3.54, 3.25, 13.16], [-1.45, 7.3, 13.43], [-3.45, 4.86, 13.43], [3.08, 5.27, 13.7], [0.6, 5.27, 14.74], [-2.96, 2.43, 15.0], [-5.93, 4.86, 15.0], [-1.06, 3.25, 15.27], [-0.57, 0.81, 16.31], [-3.45, 4.86, 16.58], [-1.45, 7.3, 16.58], [0.12, 7.7, 16.84], [-1.39, 2.83, 17.88], [-5.93, 4.86, 18.15], [-2.96, 2.43, 18.15], [0.94, 5.68, 18.42], [-3.54, 3.25, 19.46], [-1.45, 7.3, 19.73], [-3.43, 4.87, 19.73], [3.1, 5.28, 19.94], [0.62, 5.28, 21.03], [-2.95, 2.43, 21.3], [-5.91, 4.88, 21.26], [-1.06, 3.25, 21.53], [-0.55, 0.83, 22.54], [-3.4, 4.9, 23.06], [-1.45, 7.28, 22.84], [0.11, 7.78, 23.06], [-1.33, 2.71, 24.16], [0.34, 5.33, 25.75], [1.11, 6.99, 24.19], [0.7, 7.28, 25.72], [-1.78, 1.61, 45.17], [0.57, 1.45, 44.1], [1.68, 5.82, 43.06], [0.18, 4.0, 42.96], [-0.33, 0.36, 41.83], [2.18, 3.42, 41.81], [-0.8, 2.81, 40.61], [1.67, 2.8, 39.67], [-1.81, 1.58, 38.44], [2.67, 4.03, 37.49], [-1.27, 2.23, 36.32], [0.22, 4.05, 36.2], [-0.31, 0.38, 35.17], [1.18, 2.2, 35.06], [1.23, 5.27, 33.89], [1.72, 2.85, 32.94], [-1.75, 1.64, 31.71], [0.7, 1.61, 30.68], [1.67, 5.68, 29.66], [0.16, 3.91, 29.35], [-0.3, 0.4, 28.29], [2.26, 3.4, 28.38], [-1.18, 2.7, 26.72], [1.47, 3.44, 26.15], [-4.74, 4.04, 45.17], [-2.39, 3.88, 44.1], [-1.29, 8.25, 43.06], [-2.79, 6.43, 42.96], [-3.29, 2.8, 41.83], [-0.78, 5.85, 41.81], [-3.76, 5.24, 40.61], [-1.29, 5.23, 39.67], [-4.77, 4.01, 38.44], [-0.29, 6.46, 37.49], [-4.23, 4.67, 36.32], [-2.74, 6.48, 36.2], [-3.27, 2.82, 35.17], [-1.78, 4.63, 35.06], [-1.73, 7.71, 33.89], [-1.24, 5.28, 32.94], [-4.72, 4.07, 31.71], [-2.23, 4.08, 30.73], [-1.33, 8.26, 29.64], [-2.81, 6.47, 29.53], [-3.27, 2.73, 28.64], [-0.81, 5.85, 28.5], [-4.19, 4.33, 26.59], [-1.72, 5.27, 26.53]], "relaxed_positions_A": [[1.18, 3.25, 6.67], [-0.23, 2.08, 6.96], [1.59, 4.46, 7.53], [-1.91, 5.21, 7.44], [-4.38, 5.37, 8.47], [2.03, 2.5, 8.47], [-0.98, 4.86, 8.74], [-2.03, 8.1, 9.01], [-1.56, 5.68, 10.06], [1.51, 4.85, 10.28], [-0.48, 2.44, 10.3], [1.1, 2.83, 10.53], [-2.35, 7.71, 11.62], [-0.97, 4.86, 11.86], [-3.93, 7.3, 11.86], [-4.02, 5.68, 12.12], [1.42, 3.25, 13.16], [-0.48, 2.43, 13.43], [1.51, 4.86, 13.43], [-1.88, 5.27, 13.7], [-4.36, 5.27, 14.74], [-3.93, 7.3, 15.0], [-0.97, 4.86, 15.0], [-2.02, 8.11, 15.27], [-1.54, 5.68, 16.31], [1.51, 4.86, 16.58], [-0.48, 2.43, 16.58], [1.09, 2.83, 16.84], [-2.36, 7.7, 17.88], [-0.97, 4.86, 18.15], [-3.93, 7.3, 18.15], [-4.02, 5.68, 18.42], [1.42, 3.25, 19.46], [-0.48, 2.44, 19.73], [1.51, 4.87, 19.74], [-1.86, 5.27, 19.97], [-4.34, 5.28, 21.04], [1.99, 2.42, 21.32], [-0.96, 4.88, 21.31], [-2.04, 8.11, 21.54], [-1.55, 5.67, 22.59], [1.42, 5.0, 23.26], [-0.44, 2.45, 22.87], [1.11, 2.97, 23.15], [-2.36, 7.68, 24.17], [-1.83, 9.57, 24.31], [-3.92, 7.21, 24.43], [-4.22, 5.67, 24.72], [-3.78, 3.25, 6.67], [-1.2, 6.94, 6.96], [-3.37, 4.46, 7.53], [3.05, 5.21, 7.44], [0.58, 5.37, 8.47], [-2.93, 2.5, 8.47], [3.98, 4.86, 8.74], [-1.06, 3.24, 9.01], [-0.59, 0.81, 10.06], [-3.45, 4.85, 10.28], [-1.45, 7.3, 10.3], [0.13, 7.69, 10.53], [-1.39, 2.84, 11.62], [-1.93, 9.73, 11.86], [-2.96, 2.43, 11.86], [0.94, 5.68, 12.12], [-3.54, 3.25, 13.16], [-1.45, 7.3, 13.43], [-3.45, 4.86, 13.43], [3.08, 5.27, 13.7], [0.6, 5.27, 14.74], [-2.96, 2.43, 15.0], [-5.93, 4.86, 15.0], [-1.06, 3.25, 15.27], [-0.57, 0.81, 16.31], [-3.45, 4.86, 16.58], [-1.45, 7.3, 16.58], [0.12, 7.7, 16.84], [-1.39, 2.83, 17.88], [-5.93, 4.86, 18.15], [-2.96, 2.43, 18.15], [0.94, 5.68, 18.42], [-3.54, 3.25, 19.46], [-1.45, 7.31, 19.73], [-3.44, 4.87, 19.73], [3.09, 5.27, 19.96], [0.62, 5.28, 21.05], [-2.97, 2.44, 21.29], [-5.92, 4.87, 21.28], [-1.05, 3.25, 21.55], [-0.56, 0.83, 22.57], [-3.36, 4.86, 23.07], [-1.46, 7.27, 22.86], [0.12, 7.76, 23.07], [-1.33, 2.72, 24.19], [0.46, 5.33, 25.75], [1.12, 7.01, 24.21], [0.69, 7.3, 25.73], [-1.79, 1.56, 45.17], [0.56, 1.41, 44.1], [1.66, 5.77, 43.06], [0.16, 3.95, 42.96], [-0.34, 0.32, 41.84], [2.16, 3.37, 41.81], [-0.81, 2.77, 40.61], [1.66, 2.75, 39.67], [-1.82, 1.54, 38.44], [2.66, 3.98, 37.49], [-1.28, 2.19, 36.32], [0.21, 4.0, 36.2], [-0.32, 0.34, 35.17], [1.17, 2.15, 35.06], [1.22, 5.23, 33.89], [1.71, 2.81, 32.94], [-1.77, 1.59, 31.71], [0.7, 1.57, 30.71], [1.63, 5.67, 29.65], [0.14, 3.88, 29.33], [-0.29, 0.37, 28.31], [2.25, 3.4, 28.49], [-1.17, 2.66, 26.74], [1.49, 3.4, 26.19], [-4.76, 4.0, 45.17], [-2.41, 3.84, 44.1], [-1.3, 8.21, 43.06], [-2.8, 6.39, 42.96], [-3.3, 2.75, 41.84], [-0.8, 5.8, 41.81], [-3.78, 5.2, 40.61], [-1.31, 5.18, 39.67], [-4.79, 3.97, 38.44], [-0.3, 6.41, 37.49], [-4.25, 4.62, 36.32], [-2.75, 6.44, 36.2], [-3.29, 2.77, 35.17], [-1.79, 4.59, 35.06], [-1.74, 7.66, 33.89], [-1.25, 5.24, 32.94], [-4.73, 4.02, 31.71], [-2.25, 4.04, 30.77], [-1.33, 8.21, 29.64], [-2.8, 6.41, 29.47], [-3.26, 2.73, 28.64], [-0.77, 5.84, 28.44], [-4.15, 4.37, 26.62], [-1.65, 5.24, 26.45]], "largest_force_eV_per_A": 0.029}, "notes_on_the_results": {"warnings": ["The joined cell has next to no gap in r²SCAN, so the offsets depend on how the states there are filled.", "The joined cell has rearranged, moving an atom of Cu in CuPN₂ by 2.0 Å, and another search could end elsewhere.", "The crystals have begun to react or mix, and the values include that. These atoms have lost at least half of their shortest bonds to their own crystal, and are bonded to the other: 1 Cu of CuPN₂ (from N to S)."]}, "run_times": ["structure search with the learned potential PET-MAD and D3 (144 atoms): 376 s on 16 vCPUs (AMD EPYC).", "r²SCAN+rVV10 potentials and edges of a bulk crystal in our DFT code, 2 runs (8 to 16 atoms): 5 to 6 s each on 16 vCPUs (AMD EPYC).", "HSE06 band edges of a bulk crystal in our DFT code, 2 runs (8 to 16 atoms): 8 to 10 s each on 16 vCPUs (AMD EPYC).", "r²SCAN+rVV10 relaxation of a slab in our DFT code, 3 runs (48 to 144 atoms): 51 to 836 s each on 16 vCPUs (AMD EPYC, Intel Xeon).", "r²SCAN+rVV10 single point of a slab in our DFT code, 3 runs (48 to 144 atoms): 62 to 328 s each on 16 vCPUs (AMD EPYC, Intel Xeon)."]}